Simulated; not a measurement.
{"formula": "Cs2EuI2Cl2", "space_group": "I4/mmm", "property": "magnetic ground state among collinear orders", "method": {"name": "r²SCAN+rVV10", "program": "dft", "known_error": "On compounds whose moments are Eu's in our tests, it told rightly whether a magnet has a net moment or is an antiferromagnet in 40 of 65, gave a net moment to 25 of the 51 antiferromagnets, and gave moments to all 6 that have no magnetic order. Its competing phases and elements may have used any of our builds. Put on one zero, their energies agreed within 0.13 meV per atom in nine of ten, but about one magnetic run in fifty ended in another state."}, "notes": ["The moments are spins alone, and a site's is that within a sphere whose radius is about 0.4 of its atom's shortest bond.", "The values with spin–orbit coupling rest on a further run, with no atom moved and the spins started along c. All the others leave it out.", "r²SCAN can make the volume of a compound of divalent Eu 5% too small.", "r²SCAN puts europium's filled 4f states too high, so the real gap may be much wider than r²SCAN's.", "With spin–orbit coupling a gap in r²SCAN+rVV10 is usually too narrow, so it needn't be nearer the real one than the gap without."], "caution": "Some of these results are doubtful; see the notes after them.", "values": {"magnetic_order": "ferromagnetic", "kind_of_order_is_decided_in_this_method": false, "net_moment_μB_per_formula_unit": 7.0, "magnetisation_T": 0.27, "site_moments_μB": {"Eu": 6.84}, "with_spin_orbit": {"sizes_of_spin_moments_μB": {"Eu": 6.82}, "net_spin_moment_μB_per_formula_unit": 6.98}, "without_it_on_the_same_k_points": {"sizes_of_spin_moments_μB": {"Eu": 6.84}, "net_spin_moment_μB_per_formula_unit": 7.0}, "list_of_orders": [{"order": "parallel spins", "energy_meV_per_magnetic_atom": 0}, {"order": "spins opposed in none of the Eu–Eu pairs at 5.59 Å and all at 10.30 Å", "energy_meV_per_magnetic_atom": 0.0}, {"order": "spins opposed in half of the Eu–Eu pairs at 5.59 Å and half at 10.30 Å", "energy_meV_per_magnetic_atom": 1.2}, {"order": "spins opposed in half of the Eu–Eu pairs at 5.59 Å and 1/4 at 10.30 Å", "energy_meV_per_magnetic_atom": 1.3}, {"order": "spins opposed in all of the Eu–Eu pairs at 5.59 Å and half at 10.30 Å", "energy_meV_per_magnetic_atom": 2.3}]}, "structure": {"cell": {"a": 5.589, "c": 19.017}, "sites": [["Cs", "4e", 0, 0, 0.3686], ["Eu", "2a", 0, 0, 0], ["I", "4e", 0, 0, 0.1688], ["Cl", "4c", 0, 0.5, 0]], "relaxed_in": "r²SCAN+rVV10", "starting_structure": "a guess, made by putting other elements into another crystal's structure, and relaxing or resizing it with learned potentials"}, "ground_state": {"method": "r²SCAN+rVV10", "program": "dft", "energy_above_hull_meV_per_atom": 19}, "notes_on_the_results": {"notes": ["By their coarse meshes of k-points, the list's energies can be several meV off.", "The magnetic order is undecided, since the lowest states are too close to rank with confidence. One of them has opposed spins and no net moment, and the values are for another. The pairs that Cl bridges at over 140° are Eu–Cl–Eu at 5.59 Å (180°).", "This is the lowest state found from five collinear starts. The list's distances and energies, per Eu, are from rougher runs with fewer k-points, on the structure relaxed from parallel spins. With the full k-points, and relaxed only where that promised a gain, the best other state lies within 0.1 meV per Eu of it. In the rougher runs, an opposed order at +2.3 meV per Eu has a gap in r²SCAN+rVV10 that is 0.32 eV wider than parallel spins'."]}}